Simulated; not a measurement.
{"formula": "BaInTaO5", "space_group": "C2/c", "property": "band gap", "method": {"name": "HSE06, without phonons or spin–orbit coupling, but for the values that name the coupling", "program": "dft"}, "notes": ["The change that spin–orbit coupling makes to the gap is from HSE06 made self-consistent with it.", "Coordinates of k are in the reciprocal axes of the conventional cell."], "values": {"band_gap_eV": 4.28, "gap_type": "direct", "valence_top_at": "Γ", "conduction_bottom_at": "Γ", "least_direct_gap_eV": 4.28, "band_gap_with_spin_orbit_eV": 4.28, "least_direct_gap_with_spin_orbit_eV": 4.28}, "structure": {"cell": {"a": 7.218, "b": 9.798, "c": 7.71, "beta": 113.15}, "sites": [["Ba", "4e", 0, 0.3272, 0.25], ["In", "4e", 0, 0.691, 0.25], ["Ta", "4a", 0, 0, 0], ["O", "4e", 0, 0.0471, 0.25], ["O", "8f", 0.0939, 0.1907, 0.5827], ["O", "8f", 0.2143, 0.4416, 0.9186]], "relaxed_in": "r²SCAN", "starting_structure": "a guess, made by putting other elements into a known structure and scaling its cell"}, "ground_state": {"method": "r²SCAN", "program": "dft", "energy_above_hull_meV_per_atom": 96, "band_gap_eV": 3.23, "band_gap_with_spin_orbit_eV": 3.23, "magnetic_order": "none"}, "notes_on_the_results": {"notes": ["The valence bands are as high at a point near k = (0.24, 0.05, −0.1), to within 0.01 eV."], "on_the_method": {"known_error": "In our tests on 35 oxides of early transition metals to which it gave over 4 eV, HSE06's gap was always wider than the measured one, mostly an edge of absorption, by 1.0 eV on average."}}, "run_times": {"this_property": ["HSE06 single point with band energies, 2 runs (16 atoms): 18 s (18 k-points, bands at 1 k-point) and 25 s (3×3×3 k-mesh, bands at 6 k-points) on 16 vCPUs (AMD EPYC).", "HSE06+SOC single point with band energies (16 atoms, 18 k-points, bands at 1 k-point): 2.1 min on 16 vCPUs (AMD EPYC).", "Together these used 45 vCPU-minutes."]}}